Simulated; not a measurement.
{"property": "nucleation of a metal on a surface: a small cluster, flat against heaped", "metal": "Ag", "atoms": 2, "substrate": "bare GaN(10-10)", "series": ["Ag clusters on bare GaN(10-10), by the number of atoms", "Clusters of 2 atoms on bare GaN(10-10), by the metal", "Clusters of 2 Ag atoms, by the substrate"], "slab": "The slab was cut from the bulk crystal, with 4 bilayers and a bare, relaxed back. The lowest 2 are held. Its cell has 96 atoms.", "method": "Plane-wave PAW DFT, with a dipole correction, a 2×2 k-mesh and 0.03 eV of Gaussian smearing, from which the energies are extrapolated to none. r²SCAN+rVV10 (cutoff 510 eV) chose the structures. PBEsol (510 eV) and rev-vdW-DF2 (510 eV) relaxed those again wherever they give a value, with no wider search. All are on r²SCAN+rVV10's lattice. HSE06+D3(BJ) (510 eV) gives single points on r²SCAN+rVV10's structures. In the DFT code each final energy had a search for lower electronic states with collinear spins, which doesn't try every magnetic order. There is no spin–orbit, zero-point or thermal term, and no vibrations were calculated. The free atom is in each method's lowest state, which needn't be the real atom's.", "search": "The learned potentials PET-MAD-S v1.6.0 and PET-OMat-S v1.0.0 (with D3) and a third one relaxed 350 random, grown and altered starts, and any that split or came within 4.3 Å of its periodic image was dropped. r²SCAN+rVV10 at 450 eV on a 1×1 k-mesh shifted off Γ began to relax 9 of their low structures, and went on with 4, of which 2 had the full settings. A potential also chose some of the relaxations' steps, but every structure here ends on DFT's own forces (at most 0.06 eV/Å, or 0.08 in the other relaxed methods).", "definitions": "A cluster is heaped if an atom sits on top of others, or stands over 1.2 Å above one and clearly further from the slab, so an upright one counts. Any other is called flat, and can be tilted, puckered or even three-dimensional. Either may be a saddle. One under which a bond of the slab has parted counts apart, as reacted. Reactions, alloying and defects weren't searched for. But for their difference, the energies are of the lower of flat and heaped, and a positive binding is a gain.", "known_errors": "This method missed our own marks against measurements. In r²SCAN+rVV10, dimers' binding on metals had a median error of 47% (0.09 eV; always guessing the measured median gives 34%), too strong in 6 of 14, with the right sign in 10 of 11 changes over 0.1 eV. Lone atoms' binding, nearly all on metals, had a median error of 26% (0.53 eV; always guessing the measured median gives 15%), too strong in 21 of 26, with the right sign in 48 of 62 changes over 0.1 eV. Whether the flat cluster of six is the lower gave the observed wetting in 50 of 59 pairs, and wrongly said 'wets' in 9 and 'does not wet' in 0, while guessing that metals alone are wetted gets 50. No nitride, silica or passivated face was among these. A search of twice the effort from another seed, on 25 random pairs of this sort, ended over 0.1 eV lower for 8 of 129 structures and as much higher for 1 (by at most 1.2 eV, or 11% of that one's binding against free atoms). It found 6 forms that the first hadn't, and missed 3. With a denser mesh (and a metal one layer thicker) or a wider sheet, the binding per atom of 12 clusters of four against free atoms moved by at most 0.09 eV (2%). Heaped less flat moved by at most 0.11 eV (10% of its mean size), but for one case whose new search missed the lowest heap, by 2.0 eV.", "energies_eV": {"binding per atom, against lone adatoms": {"r²SCAN+rVV10": 0.51, "PBEsol": 0.59, "rev-vdW-DF2": 0.51, "HSE06+D3(BJ)": 0.53}, "binding of the last atom, against a lone adatom": {"r²SCAN+rVV10": 1.03, "PBEsol": 1.18, "rev-vdW-DF2": 1.02, "HSE06+D3(BJ)": 1.06}, "energy per atom over the bulk metal": {"r²SCAN+rVV10": 0.96, "PBEsol": 0.95, "rev-vdW-DF2": 0.8}, "binding per atom, against free atoms": {"r²SCAN+rVV10": 2.21, "PBEsol": 2.14, "rev-vdW-DF2": 1.97, "HSE06+D3(BJ)": 2.05}}, "agreement_on_the_sign": {"binding per atom, against lone adatoms": "all 4 methods agree"}, "forms_not_found": {"heaped": "Of the heaped structures that r²SCAN+rVV10 followed, 1 became flat."}, "structures_in_r²SCAN+rVV10": {"surface_cell_ang": [[10.85, 0.0], [-4.94, 9.09]], "flat": {"shape": "a line", "raised_atoms": 0, "distances_between_neighbours_ang": [2.65], "each_atom's_nearest_in_the_slab_ang": ["Ga 2.65, Ga 2.68, N 2.78, N 2.92", "N 2.29, Ga 2.61"], "heights_over_the_clean_slab's_highest_atom_but_H_ang": [2.0, 1.73], "largest_move_of_a_slab_atom_but_H_ang": 0.25, "bader_charge_e": 0.18, "atoms'_Hirshfeld_moments_muB": [0.0, 0.0], "moment_of_the_cell_muB": 0.0, "highest_filled_and_lowest_empty_level_on_the_mesh_from_the_vacuum_eV": [-4.83, -3.39], "binding_within_the_cluster_lifted_off_and_frozen_eV": 1.73, "binding_of_that_frozen_cluster_to_the_slab_eV": 2.69, "distance_to_its_periodic_image_ang": 8.0, "atoms_from_its_middle_ang": ["Ag -1.05 0.80 0.14", "Ag 1.05 -0.80 -0.14"], "nearest_slab_atoms_ang": ["N 2.24 -1.79 -1.82", "Ga 0.64 1.10 -1.88", "Ga -2.07 -0.37 -2.05", "N -2.96 1.23 -1.83", "N -0.21 2.75 -1.87", "Ga 0.55 -2.00 -2.75", "N -0.35 -0.29 -2.87"]}}, "states_in_HSE06+D3(BJ)": {"flat": {"moment_of_the_cell_muB": 0.0, "highest_filled_and_lowest_empty_level_on_the_mesh_from_the_vacuum_eV": [-4.96, -2.93]}, "clean slab": {"band_edges_from_the_vacuum_on_a_2x2_mesh_through_Gamma_eV": [-6.27, -3.46]}}, "lone_adatom": {"binding_against_the_free_atom_eV": {"r²SCAN+rVV10": 1.7, "PBEsol": 1.55, "rev-vdW-DF2": 1.46, "HSE06+D3(BJ)": 1.52}, "in_r²SCAN+rVV10": {"each_atom's_nearest_in_the_slab_ang": ["N 2.23"], "heights_over_the_clean_slab's_highest_atom_but_H_ang": [1.74], "largest_move_of_a_slab_atom_but_H_ang": 0.29, "bader_charge_e": 0.14, "atoms'_Hirshfeld_moments_muB": [0.4], "moment_of_the_cell_muB": 1.0, "highest_filled_and_lowest_empty_level_on_the_mesh_from_the_vacuum_eV": [-4.68, -3.99]}}, "free_atom's_unpaired_electrons": {"r²SCAN+rVV10": 1.0, "PBEsol": 1.0, "rev-vdW-DF2": 1.0, "HSE06+D3(BJ)": 1.0}, "bulk_metal_cohesive_energy_eV": {"r²SCAN+rVV10": 3.17, "PBEsol": 3.09, "rev-vdW-DF2": 2.77}, "clean_slab_in_r²SCAN+rVV10": {"band_edges_from_the_vacuum_on_a_2x2_mesh_through_Gamma_eV": [-5.87, -3.91]}, "run_times": ["relaxations with a learned potential, and not DFT, 5 runs (97 to 98 atoms): 1 to 12 s each on one shared H100.", "search for a cluster's structures on the learned potential PET-MAD-S v1.6.0, 2 runs (97 to 98 atoms): 163 to 366 s each on 8 vCPUs (AMD EPYC).", "search for a cluster's structures on the learned potential PET-OMat-S v1.0.0, 2 runs (97 to 98 atoms): 227 to 313 s each on 8 vCPUs (AMD EPYC).", "r²SCAN+rVV10 points of a first look at a cluster, in the DFT code, 7 runs (97 to 98 atoms): 67 to 123 s each on 8 vCPUs (AMD EPYC).", "r²SCAN+rVV10 points of a first look at a cluster (first steps chosen on PET-MAD-S v1.6.0, corrected to them), in the DFT code, 4 runs (97 to 98 atoms): 84 to 160 s each on 8 vCPUs (AMD EPYC, Intel Xeon).", "r²SCAN+rVV10 points of a first look at a cluster (first steps chosen on PET-OMat-S v1.0.0, corrected to them), in the DFT code, 6 runs (97 to 98 atoms): 74 to 369 s each on 8 vCPUs (AMD EPYC, Intel Xeon).", "r²SCAN+rVV10 points that relax a cluster (first steps chosen on PET-MAD-S v1.6.0, corrected to them), in the DFT code, 3 runs (97 to 98 atoms): 48 to 293 s each on 8 vCPUs (AMD EPYC 9755, Intel Xeon).", "r²SCAN+rVV10 points that relax a cluster, in the DFT code (98 atoms): 126 s on 8 vCPUs (Intel Xeon).", "r²SCAN+rVV10 points that relax a cluster, with the search for lower states (first steps chosen on PET-OMat-S v1.0.0, corrected to them), in the DFT code, 2 runs (97 to 98 atoms): 196 to 298 s each on 16 vCPUs (AMD EPYC).", "r²SCAN+rVV10 points that relax a cluster, with the search for lower states (first steps chosen on PET-MAD-S v1.6.0, corrected to them), in the DFT code (98 atoms): 191 s on 16 vCPUs (AMD EPYC).", "PBEsol points that relax a cluster, with the search for lower states (first steps chosen on PET-OMat-S v1.0.0, corrected to them), in the DFT code, 2 runs (97 to 98 atoms): 173 to 239 s each on 16 vCPUs (Intel Xeon).", "rev-vdW-DF2 points that relax a cluster, with the search for lower states (first steps chosen on PET-OMat-S v1.0.0, corrected to them), in the DFT code, 2 runs (97 to 98 atoms): 129 to 414 s each on 16 vCPUs (AMD EPYC, Intel Xeon).", "HSE06+D3(BJ) single point of a cluster on its slab, with the search for lower states, in the DFT code, 2 runs (97 to 98 atoms): 2,003 to 2,742 s each on 32 vCPUs (AMD EPYC 9755, Intel Xeon).", "r²SCAN+rVV10 single points of a cluster lifted off its slab, with the search for lower states, in the DFT code (2 atoms): 40 s on 8 vCPUs (AMD EPYC 9755).", "r²SCAN+rVV10 relaxation of a clean slab (96 atoms): 117 s on 16 vCPUs (AMD EPYC).", "test of whether clusters break a slab's bonds, on the learned potential PET-MAD-S v1.6.0 (100 atoms): 155 s on 4 vCPUs (AMD EPYC).", "test of whether clusters break a slab's bonds, on the learned potential PET-OMat-S v1.0.0 (100 atoms): 99 s on 4 vCPUs (AMD EPYC).", "drawing of a cluster's random starts, 14 runs (97 to 102 atoms): 1 to 3 s each on 4 vCPUs (AMD EPYC).", "r²SCAN+rVV10 points that relax a cluster (first steps chosen on PET-OMat-S v1.0.0, corrected to them), in the DFT code, 2 runs (97 atoms): 124 to 160 s each on 8 vCPUs (AMD EPYC, AMD EPYC 9755).", "PBEsol relaxation of a clean slab, 2 runs (96 atoms): 19 to 77 s each on 16 vCPUs (AMD EPYC).", "rev-vdW-DF2 relaxation of a clean slab, 2 runs (96 atoms): 31 to 127 s each on 16 vCPUs (AMD EPYC).", "r²SCAN+rVV10 single point of a clean slab, with the search for lower states, in the DFT code (96 atoms): 79 s on 16 vCPUs (AMD EPYC).", "r²SCAN+rVV10 states of a free atom in the DFT code (1 atoms): 31 s on 8 vCPUs (AMD EPYC).", "r²SCAN+rVV10 relaxation of a bulk metal in the DFT code (1 atoms): 9 s on 8 vCPUs (AMD EPYC).", "r²SCAN+rVV10 single point of a clean slab, for its band edges, in the DFT code (96 atoms): 9 s on one H200.", "PBEsol single point of a clean slab, with the search for lower states, in the DFT code (96 atoms): 59 s on 16 vCPUs (AMD EPYC).", "PBEsol states of a free atom in the DFT code (1 atoms): 12 s on 8 vCPUs (AMD EPYC).", "PBEsol relaxation of a bulk metal in the DFT code (1 atoms): 8 s on 8 vCPUs (AMD EPYC).", "rev-vdW-DF2 single point of a clean slab, with the search for lower states, in the DFT code (96 atoms): 70 s on 16 vCPUs (AMD EPYC).", "rev-vdW-DF2 states of a free atom in the DFT code (1 atoms): 23 s on 8 vCPUs (AMD EPYC).", "rev-vdW-DF2 relaxation of a bulk metal in the DFT code (1 atoms): 9 s on 8 vCPUs (AMD EPYC).", "HSE06+D3(BJ) single point of a clean slab, with the search for lower states, in the DFT code (96 atoms): 40 s on one H100.", "HSE06+D3(BJ) states of a free atom in the DFT code (1 atoms): 24 s on 8 vCPUs (AMD EPYC).", "HSE06+D3(BJ) single point of a clean slab, for its band edges, in the DFT code (96 atoms): 11 s on one H100."]}